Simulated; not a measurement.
{"series": "Reactions of Ir(EtCp)(CO)2 in the gas: exchange at Ir–EtCp", "what_changes": "the other molecule", "about": "These values are gathered from the members' own records, and the series may have further members that aren't given here. A pair of members is compared in the methods that have both. The methods disagree on it if two put it in opposite orders, each by more than any stated margin, and it's otherwise too close to tell if one is within that margin. Signs are counted likewise. A percentage is null where the mean size is within the margin. Agreement between methods doesn't show that they're right.", "quantities": [{"quantity": "the reaction's enthalpy at 298 K, in kJ/mol", "methods_and_checks": ["Single points in def2-TZVPD in PySCF, on ωB97X-D3(BJ) structures (or in a few cases ωB97X-V's) that the learned potential OrbMol-v2 proposed, with harmonic thermal terms. Each is one reaction of free molecules in the gas, which was listed by rule, and the pair may react faster in another way. Against measurements on small molecules, ωB97M-V missed three of our five marks. Its reaction enthalpies are off by 7 kJ/mol on average (8%) in 27 cases with no transition metal, which passed, and by 20 (24%) in 14 with one, which missed. Its 16 rates of abstraction are off threefold on average, which passed. Its 12 other rates are off twentyfold, and their changes between like cases by 106%, which missed. The worst are its only two of transition metals: Ti(NMe2)4 with NH3 is ten million times too slow, for no known reason, and Fe(CO)4 with H2, which changes spin, 20,000 times too fast. Its 20 activation energies are off by 7 kJ/mol (42%), which missed. In that order CCSD(T), which lacks that Ti case, is off by 6%, 16%, elevenfold, eightfold and 21%. Four more cases have no calculated rate. Nearly all the rates are of silanes and germanes, and none is of Mo, W, Ru, Rh or Ir, nor of an exchange between centres, a silylation, an addition to an oxo or a transfer of O."], "members": [{"member": "Ir(EtCp)(CO)2 + Al(CH3)3 → Ir(CH3)(CO)2 + Al(EtCp)(CH3)2 (EtCp is ethylcyclopentadienyl, C7H9)", "ωB97M-V": 171.7, "PW6B95-D3(BJ)": 160.8, "PBE0-D3(BJ)": 165.1, "r²SCAN-D4": 156.7}, {"member": "Ir(EtCp)(CO)2 + AlCl3 → IrCl(CO)2 + Al(EtCp)Cl2 (EtCp is ethylcyclopentadienyl, C7H9)", "note": "Its own record has doubts.", "ωB97M-V": 153.4, "PW6B95-D3(BJ)": 136.8, "PBE0-D3(BJ)": 139.5, "r²SCAN-D4": 133.3}, {"member": "Ir(EtCp)(CO)2 + AlH3 → IrH(CO)2 + AlH2(EtCp) (EtCp is ethylcyclopentadienyl, C7H9)", "note": "Its own record has doubts.", "ωB97M-V": 117.5, "PW6B95-D3(BJ)": 102.8, "PBE0-D3(BJ)": 109.1, "r²SCAN-D4": 101.6}, {"member": "Ir(EtCp)(CO)2 + CH3OH → Ir(CH3O)(CO)2 + EtCpH (EtCp is ethylcyclopentadienyl, C7H9)", "note": "Its own record has doubts.", "ωB97M-V": 169.0, "PW6B95-D3(BJ)": 161.2, "PBE0-D3(BJ)": 159.2, "r²SCAN-D4": 135.6}, {"member": "Ir(EtCp)(CO)2 + HCOOH → Ir(HCOO)(CO)2 + EtCpH (EtCp is ethylcyclopentadienyl, C7H9)", "note": "Its own record has doubts.", "ωB97M-V": 69.3, "PW6B95-D3(BJ)": 69.7, "PBE0-D3(BJ)": 73.3, "r²SCAN-D4": 54.1}, {"member": "Ir(EtCp)(CO)2 + HCl → IrCl(CO)2 + EtCpH (EtCp is ethylcyclopentadienyl, C7H9)", "note": "Its own record has doubts.", "ωB97M-V": 107.4, "PW6B95-D3(BJ)": 101.2, "PBE0-D3(BJ)": 98.6, "r²SCAN-D4": 85.2}, {"member": "Ir(EtCp)(CO)2 + HI → IrI(CO)2 + EtCpH (EtCp is ethylcyclopentadienyl, C7H9)", "ωB97M-V": 87.8, "PW6B95-D3(BJ)": 78.4, "PBE0-D3(BJ)": 75.7, "r²SCAN-D4": 67.0}, {"member": "Ir(EtCp)(CO)2 + N2H4 → Ir(NH2NH)(CO)2 + EtCpH (EtCp is ethylcyclopentadienyl, C7H9)", "ωB97M-V": 97.1, "PW6B95-D3(BJ)": 93.1, "PBE0-D3(BJ)": 90.8, "r²SCAN-D4": 73.5}, {"member": "Ir(EtCp)(CO)2 + SiH4 → Ir(SiH3)(CO)2 + EtCpH (EtCp is ethylcyclopentadienyl, C7H9)", "ωB97M-V": 154.1, "PW6B95-D3(BJ)": 144.8, "PBE0-D3(BJ)": 142.9, "r²SCAN-D4": 137.8}], "agreement": {"margin": 4.0, "all methods": {"on_each_member's_sign": {"agree": 9, "disagree": 0}, "on_each_pair's_order": {"agree": 30, "disagree": 0, "too_close_to_tell": 6}}, "PW6B95-D3(BJ) against ωB97M-V": {"on_each_member's_sign": {"agree": 9, "disagree": 0}, "on_each_pair's_order": {"agree": 33, "disagree": 0, "too_close_to_tell": 3}, "mean_difference": -8.72, "mean_absolute_difference_as_percent_of_the_mean_size": 7.0, "mean_absolute_difference_in_changes_between_members_as_percent_of_their_mean_size": 13.7}, "PBE0-D3(BJ) against ωB97M-V": {"on_each_member's_sign": {"agree": 9, "disagree": 0}, "on_each_pair's_order": {"agree": 33, "disagree": 0, "too_close_to_tell": 3}, "mean_difference": -8.12, "mean_absolute_difference_as_percent_of_the_mean_size": 7.2, "mean_absolute_difference_in_changes_between_members_as_percent_of_their_mean_size": 12.2}, "r²SCAN-D4 against ωB97M-V": {"on_each_member's_sign": {"agree": 9, "disagree": 0}, "on_each_pair's_order": {"agree": 32, "disagree": 0, "too_close_to_tell": 4}, "mean_difference": -20.3, "mean_absolute_difference_as_percent_of_the_mean_size": 16.2, "mean_absolute_difference_in_changes_between_members_as_percent_of_their_mean_size": 14.3}}}, {"quantity": "the enthalpy of the fastest path's highest saddle over the free reactants at 298 K, in kJ/mol", "methods_and_checks": ["Single points in def2-TZVPD in PySCF, on ωB97X-D3(BJ) structures (or in a few cases ωB97X-V's) that the learned potential OrbMol-v2 proposed, with harmonic thermal terms. Each is one reaction of free molecules in the gas, which was listed by rule, and the pair may react faster in another way. Against measurements on small molecules, ωB97M-V missed three of our five marks. Its reaction enthalpies are off by 7 kJ/mol on average (8%) in 27 cases with no transition metal, which passed, and by 20 (24%) in 14 with one, which missed. Its 16 rates of abstraction are off threefold on average, which passed. Its 12 other rates are off twentyfold, and their changes between like cases by 106%, which missed. The worst are its only two of transition metals: Ti(NMe2)4 with NH3 is ten million times too slow, for no known reason, and Fe(CO)4 with H2, which changes spin, 20,000 times too fast. Its 20 activation energies are off by 7 kJ/mol (42%), which missed. In that order CCSD(T), which lacks that Ti case, is off by 6%, 16%, elevenfold, eightfold and 21%. Four more cases have no calculated rate. Nearly all the rates are of silanes and germanes, and none is of Mo, W, Ru, Rh or Ir, nor of an exchange between centres, a silylation, an addition to an oxo or a transfer of O."], "members": [{"member": "Ir(EtCp)(CO)2 + Al(CH3)3 → Ir(CH3)(CO)2 + Al(EtCp)(CH3)2 (EtCp is ethylcyclopentadienyl, C7H9)", "ωB97M-V": 106.9, "PW6B95-D3(BJ)": 96.0, "PBE0-D3(BJ)": 98.8, "r²SCAN-D4": 92.0}, {"member": "Ir(EtCp)(CO)2 + AlCl3 → IrCl(CO)2 + Al(EtCp)Cl2 (EtCp is ethylcyclopentadienyl, C7H9)", "note": "Its own record has doubts.", "ωB97M-V": 32.4, "PW6B95-D3(BJ)": 27.0, "PBE0-D3(BJ)": 30.4, "r²SCAN-D4": 33.7}, {"member": "Ir(EtCp)(CO)2 + AlH3 → IrH(CO)2 + AlH2(EtCp) (EtCp is ethylcyclopentadienyl, C7H9)", "note": "Its own record has doubts.", "ωB97M-V": 29.9, "PW6B95-D3(BJ)": 20.7, "PBE0-D3(BJ)": 19.1, "r²SCAN-D4": 16.7}, {"member": "Ir(EtCp)(CO)2 + CH3OH → Ir(CH3O)(CO)2 + EtCpH (EtCp is ethylcyclopentadienyl, C7H9)", "note": "Its own record has doubts.", "ωB97M-V": 98.3, "PW6B95-D3(BJ)": 99.1, "PBE0-D3(BJ)": 83.5, "r²SCAN-D4": 59.6}, {"member": "Ir(EtCp)(CO)2 + HCOOH → Ir(HCOO)(CO)2 + EtCpH (EtCp is ethylcyclopentadienyl, C7H9)", "note": "Its own record has doubts.", "ωB97M-V": 98.2, "PW6B95-D3(BJ)": 97.1, "PBE0-D3(BJ)": 81.7, "r²SCAN-D4": 57.6}, {"member": "Ir(EtCp)(CO)2 + HCl → IrCl(CO)2 + EtCpH (EtCp is ethylcyclopentadienyl, C7H9)", "note": "Its own record has doubts.", "ωB97M-V": 122.5, "PW6B95-D3(BJ)": 114.3, "PBE0-D3(BJ)": 106.7, "r²SCAN-D4": 96.3}, {"member": "Ir(EtCp)(CO)2 + HI → IrI(CO)2 + EtCpH (EtCp is ethylcyclopentadienyl, C7H9)", "ωB97M-V": 98.7, "PW6B95-D3(BJ)": 87.7, "PBE0-D3(BJ)": 76.4, "r²SCAN-D4": 71.2}, {"member": "Ir(EtCp)(CO)2 + N2H4 → Ir(NH2NH)(CO)2 + EtCpH (EtCp is ethylcyclopentadienyl, C7H9)", "ωB97M-V": 112.3, "PW6B95-D3(BJ)": 111.5, "PBE0-D3(BJ)": 94.7, "r²SCAN-D4": 73.3}, {"member": "Ir(EtCp)(CO)2 + SiH4 → Ir(SiH3)(CO)2 + EtCpH (EtCp is ethylcyclopentadienyl, C7H9)", "ωB97M-V": 120.9, "PW6B95-D3(BJ)": 129.7, "PBE0-D3(BJ)": 108.5, "r²SCAN-D4": 106.5}], "agreement": {"margin": 4.0, "all methods": {"on_each_member's_sign": {"agree": 9, "disagree": 0}, "on_each_pair's_order": {"agree": 26, "disagree": 3, "too_close_to_tell": 7}}, "PW6B95-D3(BJ) against ωB97M-V": {"on_each_member's_sign": {"agree": 9, "disagree": 0}, "on_each_pair's_order": {"agree": 28, "disagree": 0, "too_close_to_tell": 8}, "mean_difference": -4.11, "mean_absolute_difference_as_percent_of_the_mean_size": 6.9, "mean_absolute_difference_in_changes_between_members_as_percent_of_their_mean_size": 20.5}, "PBE0-D3(BJ) against ωB97M-V": {"on_each_member's_sign": {"agree": 9, "disagree": 0}, "on_each_pair's_order": {"agree": 30, "disagree": 1, "too_close_to_tell": 5}, "mean_difference": -13.4, "mean_absolute_difference_as_percent_of_the_mean_size": 14.7, "mean_absolute_difference_in_changes_between_members_as_percent_of_their_mean_size": 18.5}, "r²SCAN-D4 against ωB97M-V": {"on_each_member's_sign": {"agree": 9, "disagree": 0}, "on_each_pair's_order": {"agree": 29, "disagree": 1, "too_close_to_tell": 6}, "mean_difference": -23.7, "mean_absolute_difference_as_percent_of_the_mean_size": 26.3, "mean_absolute_difference_in_changes_between_members_as_percent_of_their_mean_size": 45.5}}}]}